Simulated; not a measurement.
{"film": "amorphous In–Zn oxide (In:Zn = 2:1)", "defect": "an added N₂ molecule", "series": "N₂ molecules in amorphous In–Zn oxide (In:Zn = 2:1), from site to site", "method": "Plane-wave PAW DFT in our DFT code, at the one k-point (¼, ¼, ¼) and at the film's own fixed lattice. r²SCAN found the structures, with the middle of a smooth cutoff at 330 eV in the searches and then at 540 eV. HSE06, DD-PBE0 and HISS are single points at those structures, at 510 eV. DD-PBE0 has 1/ε∞ = 0.246 of exact exchange, by the film's calculated ε∞, and HISS is a double range-separated hybrid. An even number of electrons was relaxed without spin, and then tested for a lower magnetic state in r²SCAN, but not in the hybrids. \"HSE06, relaxed\" is no single point, but has each structure converged again in HSE06. At each charge DFT relaxed starting structures about the site. Where a first round of those gave a form of the wanted sort, with an even number of electrons, a learned potential proposed more. The lowest form of that sort was taken, which needn't be the lowest in the cell. Where hops were searched, it then settled, step by step, into any lower minimum that it reaches with its charge kept, either over less than 0.2 eV or, if that minimum is no hop away, by a way no higher than its lowest hop. The film wasn't annealed about it. Only whole, neutral N₂ was searched. The first starts lay within about 3.5 Å of the chosen O, and were followed wherever they relaxed to. No dispersion correction was added, which would lower a molecule's energy in the film. Its turning and rattling are treated as harmonic vibrations, which is crude in a wide void. A formation energy counts from the free molecule at rest. The edges are from a 2×2×2 mesh through Γ. Electrons that spread over more than a quarter of the atoms are the band's, and give no value. Atoms' charges and spins, lengths and harmonic wavenumbers are r²SCAN's, the last with all but the defect's own atoms held. A free energy adds the ideal gases, those atoms' modes and an O₂'s spin states, less the chosen O's three modes for each O of the film that those atoms include or replace, and no other change in the film's vibrations or edges. To see whether the glass itself had relaxed, each of r²SCAN's forms was undone and relaxed, which can miss a gain. A form one hop away wasn't, and may include one. It's the end of a hop that was recorded, and others may end lower. In, Ga and Zn count as bonded to O, F or N within 2.65, 2.35 and 2.5 Å, and to Cl within 0.35 more. Two anions are bonded within 2.1 Å, or 2.3 with Cl. A metal's count of O leaves out an added O₂. Its bond to O is broken or made if it passes that length by 0.15 Å on both sides. Coordinates are in Å from the middle of the defect's anions, or from the O that has most of a lone hole, as are a form's distances to the chosen site and to other forms. The film's change leaves out any atom that is added or taken out, with its bonds.", "film's_making": "The film is modelled by 8 cubic, periodic and stoichiometric cells of 168 atoms, with no surface and no hydrogen of their own. A learned potential cooled each from a melt, at 30 K/ps from 1,900 to 700 K, at no pressure. Most compositions were cooled more slowly, but those like this one then tend to crystallise. r²SCAN relaxed the cells to zero pressure, though a cube keeps a shear stress of about 1 GPa, and aged them: it put a vacancy (neutral, and +2) or a proton at each O, or a hydride beside each metal atom, relaxed, undid that and relaxed again, and kept any form that was over 0.04 eV lower with no O–O or metal–metal bond. A wider search can still find lower ones. A sputtered or ALD film isn't made so, and its structure may differ.", "known_errors": "At 30 sites of ten such defects in three compositions, r²SCAN's search was repeated with up to twice the starts and other random shakes. Of their 55 forms, 51 kept their energy within 0.05 eV. The other four differed by 0.3 to 0.5 eV (20 to 35% of r²SCAN's mean gap), two each way, so a search can miss a lower form. In cells four times as large, relaxed again in r²SCAN at the lower cutoff and with no new search, 55 formation energies moved by 0.13 eV, and 39 levels by 0.12 (root mean squares; both about 9% of that gap). Those of charged added O, of two holes and of two trapped electrons moved by up to 0.5. At the same structures, 16 r²SCAN levels differed in VASP by 0.04 eV, and 47 formation energies by 0.08 (root mean squares; 3 and 6% of that gap).", "lab_check": "No energy or level of this defect in an amorphous film was compared with a measurement, so those and their trends with composition are unchecked.", "cell": {"atoms": "In48 Zn24 O96", "side_Å": 13.01, "film's_density_g/cm³": 6.48}, "site": "cell 7, site 121, an O that was chosen beside its cell's widest void", "cell's_gap_eV": {"r²SCAN": 0.91, "HSE06": 1.94, "DD-PBE0": 2.59, "HISS": 2.83, "HSE06, relaxed": 2.01}, "charges": [{"charge": "0", "starting_structures": "27", "it_is": "an N₂ molecule", "bonds": ["N–N at 1.095 Å"], "its_anions": [{"atom": "N", "its_metals_(and_how_many_O_each_has)": "Zn at 2.32 Å (4 O)", "Bader_charge_e": -0.06}, {"atom": "N", "its_metals_(and_how_many_O_each_has)": "none", "Bader_charge_e": -0.05}], "from_the_chosen_site_Å": 2.08, "film's_change": {"furthest_move": "O by 0.63 Å", "move_over_0.5_Å": "1 O", "bonds_broken": "1 Zn–O", "bonds_made": "1 In–O"}, "its_own_atoms'_wavenumbers_cm⁻¹": [2365, 266, 219, 180, 170, 123], "formation_energy_eV": {"r²SCAN": 1.05, "HSE06": 1.47, "DD-PBE0": 1.45, "HISS": 1.33, "HSE06, relaxed": 1.45}, "to_add_for_a_free_energy_eV": {"against": "1 bar of N₂", "100 °C": 0.6}}], "note_on_the_runs": "A run of rough relaxations has up to four, with the time of all and the steps of the longest.", "run_times": ["rough r²SCAN relaxations of a search, in our DFT code, 9 runs (168 to 170 atoms): 61 to 1,089 s each on 4 vCPUs (AMD EPYC).", "relaxations with a learned potential, and not DFT (170 atoms): 9 s on one shared H100.", "r²SCAN relaxation and single point, in our DFT code, 2 runs (168 to 170 atoms): 189 to 618 s each on 8 vCPUs (AMD EPYC, Intel Xeon).", "single points in HSE06, DD-PBE0, HISS, with the search for lower states, in our DFT code (170 atoms): 50 s on one H100.", "HSE06 relaxation and single point, in our DFT code (170 atoms): 35 s on one H100.", "r²SCAN force constants by finite differences, in our DFT code, 2 runs (168 to 170 atoms): 185 to 1,620 s each on 8 vCPUs (AMD EPYC, Intel Xeon).", "the molecule N₂ in each method, with its modes, in our DFT code (2 atoms): 221 s on 8 vCPUs (AMD EPYC 9755).", "single points in HSE06, DD-PBE0, HISS, with the search for lower states, in our DFT code (168 atoms): 51 s on one H200.", "HSE06 relaxation and single point, in our DFT code (168 atoms): 23 s on one H200.", "single points in r²SCAN, HSE06, DD-PBE0, HISS, with the search for lower states, in our DFT code (168 atoms): 124 s on one H200.", "single points in HSE06, with the search for lower states, in our DFT code (168 atoms): 36 s on one H200."]}